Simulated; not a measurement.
{"formula": "Sr4PtZr3O12", "space_group": "P-1", "property": "infrared spectrum", "method": {"name": "r²SCAN, from the harmonic vibrations at Γ and the Born charges", "program": "dft", "known_error": "In our tests of r²SCAN on 200 measured infrared and Raman lines of 41 crystals, half of the frequencies were within 1.6% and nine in ten within 7%, soft ones worst, but no intensity was compared with a measurement."}, "notes": ["By symmetry, the optical modes are 24Ag, seen in Raman spectra alone; and 33Au, seen in infrared spectra alone.", "Only a few kinds of bond are examined in naming a mode's motion, so it may also stretch others.", "The lines are at their harmonic, transverse frequencies. Stability away from Γ wasn't calculated. Intensities are areas, averaged over directions and for a mole of the formula as it's written. A relative one has the largest as 100, and is null where symmetry forbids the line. Only the main shares of the kinetic energy are given.", "The values leave out spin–orbit coupling.", "The remaining notes are on the crystal's structure and ground state.", "In our tests on compounds of Rh, Ir, Pd, Pt or Au with oxygen or a halogen, the gap in r²SCAN was typically 30 to 50% narrower than HSE06's, which may itself be too wide."], "values": {"infrared_active_lines": 33, "strongest_line_cm-1": 543, "its_intensity_km_per_mol": 3412, "total_intensity_km_per_mol": 24295, "highest_polar_longitudinal_frequency_cm-1": 729, "lines": [{"frequency_cm-1": 78, "symmetry": "Ag", "relative_intensity": null, "raman_active": true, "kinetic_energy": "Sr 75%, O 25%"}, {"frequency_cm-1": 88, "symmetry": "Au", "relative_intensity": 8, "raman_active": false, "kinetic_energy": "Sr 74%"}, {"frequency_cm-1": 91, "symmetry": "Au", "relative_intensity": 8, "raman_active": false, "kinetic_energy": "Sr 72%"}, {"frequency_cm-1": 98, "symmetry": "Au", "relative_intensity": 1, "raman_active": false, "kinetic_energy": "Sr 69%"}, {"frequency_cm-1": 98, "symmetry": "Ag", "relative_intensity": null, "raman_active": true, "kinetic_energy": "Sr 55%, O 45%"}, {"frequency_cm-1": 110, "symmetry": "Ag", "relative_intensity": null, "raman_active": true, "kinetic_energy": "O 57%, Sr 43%"}, {"frequency_cm-1": 116, "symmetry": "Ag", "relative_intensity": null, "raman_active": true, "kinetic_energy": "Sr 63%, O 37%"}, {"frequency_cm-1": 117, "symmetry": "Au", "relative_intensity": 8, "raman_active": false, "kinetic_energy": "Pt 34%, Zr 28%, O 21%"}, {"frequency_cm-1": 122, "symmetry": "Au", "relative_intensity": 7, "raman_active": false, "kinetic_energy": "Sr 40%, Zr 31%, O 18%"}, {"frequency_cm-1": 127, "symmetry": "Au", "relative_intensity": 10, "raman_active": false, "kinetic_energy": "Sr 49%, Pt 18%, Zr 17%"}, {"frequency_cm-1": 130, "symmetry": "Ag", "relative_intensity": null, "raman_active": true, "kinetic_energy": "Sr 92%"}, {"frequency_cm-1": 142, "symmetry": "Au", "relative_intensity": 18, "raman_active": false, "kinetic_energy": "Sr 55%, O 21%, Pt 17%"}, {"frequency_cm-1": 143, "symmetry": "Au", "relative_intensity": 10, "raman_active": false, "kinetic_energy": "Sr 41%, Zr 27%, Pt 18%"}, {"frequency_cm-1": 146, "symmetry": "Ag", "relative_intensity": null, "raman_active": true, "kinetic_energy": "O 56%, Sr 44%"}, {"frequency_cm-1": 152, "symmetry": "Ag", "relative_intensity": null, "raman_active": true, "kinetic_energy": "Sr 69%, O 31%"}, {"frequency_cm-1": 165, "symmetry": "Ag", "relative_intensity": null, "raman_active": true, "kinetic_energy": "Sr 76%, O 24%"}, {"frequency_cm-1": 165, "symmetry": "Au", "relative_intensity": 0, "raman_active": false, "kinetic_energy": "Zr 70%, Sr 15%"}, {"frequency_cm-1": 168, "symmetry": "Ag", "relative_intensity": null, "raman_active": true, "kinetic_energy": "Sr 67%, O 33%"}, {"frequency_cm-1": 192, "symmetry": "Au", "relative_intensity": 12, "raman_active": false, "kinetic_energy": "Zr 43%, O 41%"}, {"frequency_cm-1": 197, "symmetry": "Au", "relative_intensity": 10, "raman_active": false, "kinetic_energy": "O 52%, Zr 37%"}, {"frequency_cm-1": 206, "symmetry": "Au", "relative_intensity": 10, "raman_active": false, "kinetic_energy": "O 65%, Zr 22%"}, {"frequency_cm-1": 232, "symmetry": "Au", "relative_intensity": 31, "raman_active": false, "kinetic_energy": "Zr 55%, O 33%"}, {"frequency_cm-1": 236, "symmetry": "Ag", "relative_intensity": null, "raman_active": true, "kinetic_energy": "O 97%"}, {"frequency_cm-1": 249, "symmetry": "Au", "relative_intensity": 4, "raman_active": false, "kinetic_energy": "Zr 54%, O 26%"}, {"frequency_cm-1": 252, "symmetry": "Au", "relative_intensity": 23, "raman_active": false, "kinetic_energy": "Zr 56%, O 31%"}, {"frequency_cm-1": 254, "symmetry": "Ag", "relative_intensity": null, "raman_active": true, "kinetic_energy": "O 99%"}, {"frequency_cm-1": 260, "symmetry": "Au", "relative_intensity": 41, "raman_active": false, "kinetic_energy": "O 55%, Zr 37%"}, {"frequency_cm-1": 270, "symmetry": "Au", "relative_intensity": 42, "raman_active": false, "kinetic_energy": "Zr 56%, O 36%"}, {"frequency_cm-1": 273, "symmetry": "Au", "relative_intensity": 17, "raman_active": false, "kinetic_energy": "O 67%, Zr 25%"}, {"frequency_cm-1": 279, "symmetry": "Ag", "relative_intensity": null, "raman_active": true, "kinetic_energy": "O 98%"}, {"frequency_cm-1": 297, "symmetry": "Au", "relative_intensity": 15, "raman_active": false, "kinetic_energy": "O 75%, Zr 22%"}, {"frequency_cm-1": 306, "symmetry": "Ag", "relative_intensity": null, "raman_active": true, "kinetic_energy": "O 97%"}, {"frequency_cm-1": 308, "symmetry": "Au", "relative_intensity": 19, "raman_active": false, "kinetic_energy": "O 82%"}, {"frequency_cm-1": 311, "symmetry": "Ag", "relative_intensity": null, "raman_active": true, "kinetic_energy": "O 95%"}, {"frequency_cm-1": 316, "symmetry": "Au", "relative_intensity": 26, "raman_active": false, "kinetic_energy": "O 61%, Zr 26%"}, {"frequency_cm-1": 330, "symmetry": "Au", "relative_intensity": 10, "raman_active": false, "kinetic_energy": "O 74%, Zr 17%"}, {"frequency_cm-1": 336, "symmetry": "Au", "relative_intensity": 8, "raman_active": false, "kinetic_energy": "O 87%"}, {"frequency_cm-1": 343, "symmetry": "Au", "relative_intensity": 35, "raman_active": false, "kinetic_energy": "O 77%"}, {"frequency_cm-1": 362, "symmetry": "Au", "relative_intensity": 2, "raman_active": false, "kinetic_energy": "Zr 49%, O 44%"}, {"frequency_cm-1": 368, "symmetry": "Ag", "relative_intensity": null, "raman_active": true, "kinetic_energy": "O 99%"}, {"frequency_cm-1": 378, "symmetry": "Ag", "relative_intensity": null, "raman_active": true, "kinetic_energy": "O 100%"}, {"frequency_cm-1": 382, "symmetry": "Au", "relative_intensity": 5, "raman_active": false, "kinetic_energy": "O 61%, Zr 34%"}, {"frequency_cm-1": 392, "symmetry": "Ag", "relative_intensity": null, "raman_active": true, "kinetic_energy": "O 100%"}, {"frequency_cm-1": 435, "symmetry": "Ag", "relative_intensity": null, "raman_active": true, "kinetic_energy": "O 100%"}, {"frequency_cm-1": 442, "symmetry": "Au", "relative_intensity": 13, "raman_active": false, "kinetic_energy": "O 68%, Zr 31%"}, {"frequency_cm-1": 503, "symmetry": "Au", "relative_intensity": 40, "raman_active": false, "kinetic_energy": "O 98%", "motion": "stretches Zr–O"}, {"frequency_cm-1": 515, "symmetry": "Au", "relative_intensity": 32, "raman_active": false, "kinetic_energy": "O 97%", "motion": "stretches Zr–O"}, {"frequency_cm-1": 531, "symmetry": "Au", "relative_intensity": 3, "raman_active": false, "kinetic_energy": "O 95%", "motion": "stretches Zr–O"}, {"frequency_cm-1": 543, "symmetry": "Au", "relative_intensity": 100, "raman_active": false, "kinetic_energy": "O 94%", "motion": "stretches Zr–O"}, {"frequency_cm-1": 552, "symmetry": "Au", "relative_intensity": 74, "raman_active": false, "kinetic_energy": "O 93%", "motion": "stretches Pt–O and Zr–O"}, {"frequency_cm-1": 562, "symmetry": "Au", "relative_intensity": 70, "raman_active": false, "kinetic_energy": "O 94%", "motion": "stretches Pt–O and Zr–O"}, {"frequency_cm-1": 570, "symmetry": "Ag", "relative_intensity": null, "raman_active": true, "kinetic_energy": "O 100%", "motion": "stretches Zr–O"}, {"frequency_cm-1": 634, "symmetry": "Ag", "relative_intensity": null, "raman_active": true, "kinetic_energy": "O 100%", "motion": "stretches Zr–O"}, {"frequency_cm-1": 682, "symmetry": "Ag", "relative_intensity": null, "raman_active": true, "kinetic_energy": "O 100%", "motion": "stretches Pt–O and Zr–O"}, {"frequency_cm-1": 723, "symmetry": "Ag", "relative_intensity": null, "raman_active": true, "kinetic_energy": "O 100%", "motion": "stretches Zr–O and Pt–O"}, {"frequency_cm-1": 768, "symmetry": "Ag", "relative_intensity": null, "raman_active": true, "kinetic_energy": "O 100%", "motion": "stretches Zr–O"}, {"frequency_cm-1": 805, "symmetry": "Ag", "relative_intensity": null, "raman_active": true, "kinetic_energy": "O 100%", "motion": "stretches Zr–O"}]}, "structure": {"cell": {"a": 5.745, "b": 5.752, "c": 8.155, "alpha": 90.06, "beta": 90.01, "gamma": 90.06}, "sites": [["Sr", "2i", 0.0016, 0.4746, 0.2431], ["Sr", "2i", 0.4957, 0.9778, 0.2435], ["Pt", "1a", 0, 0, 0], ["Zr", "1b", 0, 0, 0.5], ["Zr", "1e", 0.5, 0.5, 0], ["Zr", "1h", 0.5, 0.5, 0.5], ["O", "2i", 0.0609, 0.9885, 0.7547], ["O", "2i", 0.2017, 0.7021, 0.469], ["O", "2i", 0.2253, 0.7334, 0.0307], ["O", "2i", 0.2666, 0.2256, 0.0332], ["O", "2i", 0.2982, 0.2014, 0.4678], ["O", "2i", 0.437, 0.4852, 0.7509]], "relaxed_in": "r²SCAN", "starting_structure": "a guess, made by putting other elements into another crystal's structure, and relaxing or resizing it with learned potentials"}, "ground_state": {"method": "r²SCAN", "program": "dft", "energy_above_hull_meV_per_atom": 0, "magnetic_order": "none"}, "notes_on_the_results": {"notes": ["The Born charges, as means over directions and each element's atoms, are 2.51 for Sr, 3.25 for Pt, 6.17 for Zr and −2.65 for O. A line's dipole needn't follow from the mean Born charges, since their principal values run from −4.64 to −1.33 for O."]}, "run_times": {"this_property": ["r²SCAN DFPT Γ-point phonons, permittivity and Born charges with their ground state (20 atoms, 60 k-points, further k-points of its own for the field's response): 1.9 min on 16 vCPUs (AMD EPYC)."]}}